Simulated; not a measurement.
{"material": "P4/nmm AgLaOS(001) on P-4m2 InGaSb₂(001) [zincblende (100)]", "family": "junctions of semiconductors and insulators", "design": {"substrate": "InGaSb2", "film": "AgLaOS", "fit": 1}, "method": "One abrupt interface between two stoichiometric slabs in vacuum, at 0 K, with the film strained to the substrate. Indices are on the axes of each space group's standard setting. Each crystal was relaxed beforehand in r²SCAN+rVV10 in VASP. The learned potential PET-MAD ranked its faces and endings, and with D3 chose the arrangement, and but for magnetic metals and some other magnets set the film's thinning and inner displacements and each slab's far face, which DFT holds as they are. r²SCAN+rVV10 in our DFT code (PAW, 480 eV, dipole correction) relaxed up to 6 Å on each side of the interface, and the same atoms of each slab alone, for up to three pairs of endings. The values are those of the pair with the highest work of separation less the cost of its two cuts, which is the potential's less what the bare slabs gain in DFT. A further search with PET-MAD and D3 then tried InGaSb₂(001) with endings that keep alternate atoms of a plane, as on a chessboard. Its best pair of endings was relaxed in the same way, with its next if that was within 0.5 J/m², unless the potential put them over 1.5 J/m² behind the first search's best. They're ranked against single points of the first search's leading pair on that build, whose relaxed bare film they use where they share it. In that ranking the cuts' costs are from the bare slabs' DFT energies. Any lead of under 0.4 J/m² then counts as a tie, as does one against a further pair that rests on the cost of a slab whose two faces are unlike. Band edges are those of the unstrained bulk crystals in HSE06, plus any spin–orbit shift, lined up by the atoms' potentials in each slab's middle, and followed to the interface along any field there. The spin–orbit shifts of InGaSb₂ are HSE06's own, on that build. They're how far the whole zone's edges move, against the mean potential, when the coupling is turned on. The spin–orbit shifts of AgLaOS are from r²SCAN in VASP.", "check_against_measurements": {"summary": "The valence offsets were compared with published measurements on 103 pairs, whatever face was measured, and the conduction offsets on 40, many of them derived from measured gaps. They were 0.91 and 0.93 eV off (root mean square). Half of the valence offsets were within 0.38 eV, but 19 missed by over 1 eV, and the worst by 3.9 eV. Sorted afterwards, those with a face that is said to be made neutral by a partly filled plane, or with a warning of a field, did no better than predicting no change, and those with a gap of over 6 eV were about 1.2 eV off. The work and the dipole are unchecked. About a fifth of the library was added after this comparison: most of its magnets, ordered alloys and semimetals, every crystal of over 24 atoms, and those with Pr, Nd or a noble gas.", "properties": {"valence offset": {"bar": "missed, with a mean error in a change of 0.92 eV, against a bar of 0.35 and 1.76 for predicting no change", "least_change_taken_as_resolved": "0.95 eV"}, "conduction offset": {"bar": "missed, with a mean error in a change of 0.70 eV, against a bar of 0.35 and 1.42 for predicting no change", "least_change_taken_as_resolved": "0.95 eV"}}}, "warnings": ["Under this face, InGaSb₂'s ordered cell has planes with unlike shares of In and Ga, where a random alloy's are alike. So its bare levels and the values belong to this ordering and ending, and needn't be the alloy's.", "InGaSb₂ is a small ordered cell, which stands for a crystal whose mixed atoms are usually disordered. Its gap and band edges may differ from a random one's by a few tenths of an eV.", "Nothing tests how far the two crystals would react in time, or whether this interface could be grown. Other faces, endings or oxygen contents can give very different values."], "caution": "Some of these results are doubtful; see the notes after them.", "substrate": {"formula": "InGaSb2", "space_group": "P-4m2", "lattice_lengths_A": [4.445, 4.445, 6.388], "face": "(001)", "cells_in_the_ending": 2, "outer_planes_before_relaxing": "In, Sb₂ at 1.7 Å", "on_the_relaxed_bare_face": "each element's outermost atom lies at a depth of 0.0 Å for In, 0.2 Å for Sb and 1.8 Å for Ga", "hse06_gap_eV": 0.08, "r2scan_rvv10_gap_without_spin_orbit_coupling_eV": 0.06, "spin_orbit_coupling_included": true, "bare_ionisation_energy_eV": 4.15, "bare_electron_affinity_eV": 4.06}, "film": {"formula": "AgLaOS", "space_group": "P4/nmm", "lattice_lengths_A": [4.052, 4.052, 9.009], "face": "(001)", "cells_in_the_ending": 1, "outer_planes_before_relaxing": "Ag, S at 1.7 Å (the cut goes through a plane of Ag₂, and leaves it partly filled, with Ag)", "on_the_relaxed_bare_face": "each element's outermost atom lies at a depth of 0.0 Å for Ag, 0.5 Å for S, 3.1 Å for La and 4.2 Å for O", "note": "The lattice lengths are the unstrained crystal's, and the bare levels the strained film's.", "hse06_gap_eV": 2.39, "r2scan_rvv10_gap_without_spin_orbit_coupling_eV": 1.77, "spin_orbit_coupling_included": true, "bare_ionisation_energy_eV": null, "bare_electron_affinity_eV": null}, "fit": "5 cells of AgLaOS(001) on 4 of InGaSb₂(001), with [120] along [010], in 79.0 Å² and 144 atoms; the film is strained by −1.9% and −1.9% in the plane and +2.4% along its normal", "values": {"valence_offset_eV": -1.08, "conduction_offset_eV": 1.23, "work_of_separation_J_per_m2": null, "shortest_distance_across_A": 2.49, "interface_dipole_eV": null, "alignment": "straddling (type I), with the lower conduction edge in InGaSb₂ and the higher valence edge in InGaSb₂"}, "standard_errors": {"work_of_separation_J_per_m2": null, "valence_offset_eV": 0.22, "conduction_offset_eV": 0.22, "interface_dipole_eV": null, "shortest_distance_across_A": 0.15}, "definitions": {"valence_offset_eV": "The film's valence edge less the substrate's.", "conduction_offset_eV": "The film's conduction edge less the substrate's.", "work_of_separation_J_per_m2": "The energy to part the interface into two relaxed slabs, with the film still strained.", "shortest_distance_across_A": "The shortest distance between an atom of the substrate and one of the film.", "interface_dipole_eV": "How far joining raises the film's levels against the substrate's, from where a common vacuum level puts them.", "standard_errors": "Rough allowances for tied endings, a field in a slab, charge in r²SCAN's bands or a semimetal's gap on the k-mesh. They aren't statistical, and leave out the method's own error."}, "search": ["InGaSb₂(001) is made neutral by a partly filled outer plane, and ends, before relaxing and in 2 cells of its face, in In, Sb₂ at 1.7 Å", "AgLaOS ends, before relaxing and in one cell of its face, in Ag, S at 1.7 Å (the cut goes through a plane of Ag₂, and leaves it partly filled, with Ag)", "InGaSb₂'s indices are on its ordered cell's axes, and its (001) is the (100) face of its parent zincblende"], "other_endings": null, "bonding": "shortest distance across 2.49 Å (S–In, the film's atom first); contacts within 1.17 times their covalent radii and 0.7 Å of both atoms' shortest: S–In 2.5 per nm² at 2.49–2.50 Å, Ag–Sb 10.1 per nm² at 2.75–3.23 Å, Ag–In 3.8 per nm² at 3.07–3.16 Å", "structure": {"cell_A": [[0.0, 8.889, 0.0], [-8.889, 0.0, 0.0], [0.0, 0.0, 56.0]], "symbols": "In Sb Sb Ga Ga Sb Sb In In Sb Sb Ga Ga Sb Sb In In Sb Sb Ga Ga Sb Sb In In Sb Sb Ga Ga Sb Sb In In Sb Sb Ga Ga Sb Sb In In Sb Sb Ga Ga Sb Sb In In Sb Sb Ga Ga Sb Sb In In Sb Sb Ga Ga Sb Sb In Ag S La O O La S Ag Ag S La O O La S Ag Ag S La O O La S Ag Ag S La O O La S Ag Ag S La O O La S Ag Ag S La O O La S Ag Ag S La O O La S Ag Ag S La O O La S Ag Ag S La O O La S Ag Ag S La O O La S Ag", "substrate_atoms": 64, "positions_from_the_learned_potential_A": [[-0.0, 0.01, 6.92], [-0.0, 6.23, 7.07], [-0.0, 2.68, 7.07], [-2.23, 6.67, 8.62], [-2.23, 2.23, 8.62], [-6.64, 4.45, 10.14], [-2.24, 4.45, 10.14], [0.0, 0.0, 11.84], [0.0, 4.44, 11.84], [0.0, 6.67, 13.55], [0.0, 2.22, 13.55], [-2.22, 6.67, 15.04], [-2.22, 2.22, 15.04], [-6.67, 4.44, 16.52], [-2.22, 4.44, 16.52], [0.0, 0.0, 18.23], [0.0, 4.44, 18.23], [0.0, 6.67, 19.94], [0.0, 2.22, 19.94], [-2.22, 6.67, 21.42], [-2.22, 2.22, 21.42], [-6.67, 4.44, 22.91], [-2.22, 4.44, 22.91], [0.0, 0.0, 24.62], [0.0, 4.44, 24.62], [-8.89, 6.64, 26.31], [-8.88, 2.24, 26.33], [-2.21, 6.71, 27.8], [-2.26, 2.19, 27.74], [-6.38, 4.44, 29.32], [-2.42, 4.44, 29.31], [-8.81, 4.34, 30.68], [-4.45, 4.46, 6.92], [-4.45, 1.78, 7.07], [-4.45, 7.13, 7.07], [-6.67, 2.23, 8.62], [-6.67, 6.67, 8.62], [-2.2, 0.0, 10.14], [-6.69, 0.01, 10.14], [-4.44, 4.44, 11.84], [-4.44, 0.0, 11.84], [-4.44, 2.22, 13.55], [-4.44, 6.67, 13.55], [-6.67, 2.22, 15.04], [-6.67, 6.67, 15.04], [-2.22, 0.0, 16.52], [-6.67, 0.0, 16.52], [-4.44, 4.44, 18.23], [-4.44, 0.0, 18.23], [-4.44, 2.22, 19.94], [-4.44, 6.67, 19.94], [-6.67, 2.22, 21.42], [-6.67, 6.67, 21.42], [-2.22, 0.0, 22.91], [-6.67, 0.0, 22.91], [-4.44, 4.44, 24.62], [-4.44, 0.0, 24.62], [-4.49, 2.21, 26.3], [-4.45, 6.69, 26.33], [-6.67, 2.21, 27.85], [-6.69, 6.64, 27.81], [-1.99, 0.04, 29.34], [-6.9, 8.85, 29.33], [-4.47, 8.66, 30.68], [-8.18, 7.37, 49.08], [-0.21, 5.61, 47.8], [-6.43, 6.49, 46.15], [-8.21, 7.38, 44.91], [-7.32, 4.71, 44.9], [-0.21, 5.6, 43.63], [-6.43, 6.49, 42.06], [-8.21, 7.38, 40.28], [-7.33, 4.71, 40.28], [-0.21, 5.6, 38.51], [-6.43, 6.49, 36.94], [-8.19, 7.38, 35.7], [-7.33, 4.71, 35.67], [-0.23, 5.61, 34.43], [-6.33, 6.51, 32.85], [-4.66, 5.66, 31.14], [-1.07, 3.81, 49.08], [-1.99, 2.05, 47.8], [-8.21, 2.94, 46.15], [-1.1, 3.83, 44.91], [-0.21, 1.16, 44.9], [-1.99, 2.05, 43.63], [-8.21, 2.94, 42.06], [-1.1, 3.82, 40.28], [-0.21, 1.15, 40.28], [-1.99, 2.05, 38.51], [-8.21, 2.94, 36.94], [-1.09, 3.82, 35.7], [-0.2, 1.16, 35.68], [-1.99, 2.05, 34.41], [-8.36, 2.95, 32.72], [-0.06, 1.07, 31.09], [-4.63, 5.59, 49.08], [-5.55, 3.83, 47.8], [-2.88, 4.71, 46.15], [-4.65, 5.6, 44.91], [-3.76, 2.94, 44.9], [-5.54, 3.83, 43.63], [-2.88, 4.71, 42.06], [-4.66, 5.6, 40.28], [-3.77, 2.93, 40.28], [-5.54, 3.82, 38.51], [-2.88, 4.71, 36.94], [-4.66, 5.61, 35.72], [-3.78, 2.93, 35.69], [-5.54, 3.85, 34.41], [-2.9, 4.73, 33.02], [-3.84, 2.96, 31.2], [-6.4, 2.03, 49.08], [-7.32, 0.27, 47.8], [-4.66, 1.16, 46.15], [-6.43, 2.05, 44.91], [-5.54, 8.27, 44.9], [-7.32, 0.27, 43.63], [-4.65, 1.16, 42.06], [-6.44, 2.05, 40.28], [-5.55, 8.27, 40.28], [-7.32, 0.27, 38.51], [-4.66, 1.16, 36.94], [-6.44, 2.05, 35.64], [-5.54, 8.28, 35.69], [-7.32, 0.25, 34.41], [-4.6, 1.16, 32.77], [-8.14, 7.21, 31.31], [-2.85, 0.26, 49.08], [-3.77, 7.38, 47.8], [-1.1, 8.27, 46.15], [-2.88, 0.27, 44.91], [-1.99, 6.49, 44.9], [-3.77, 7.38, 43.63], [-1.1, 8.27, 42.06], [-2.88, 0.27, 40.28], [-1.99, 6.49, 40.28], [-3.76, 7.38, 38.51], [-1.1, 8.27, 36.94], [-2.88, 0.27, 35.7], [-1.98, 6.49, 35.73], [-3.76, 7.37, 34.43], [-1.07, 8.24, 32.97], [-2.0, 6.55, 31.32]], "relaxed_positions_A": [[-0.0, 0.01, 6.92], [-0.0, 6.23, 7.07], [-0.0, 2.68, 7.07], [-2.23, 6.67, 8.62], [-2.23, 2.23, 8.62], [-6.64, 4.45, 10.14], [-2.24, 4.45, 10.14], [0.0, 0.0, 11.84], [0.0, 4.44, 11.84], [0.0, 6.67, 13.55], [0.0, 2.22, 13.55], [-2.22, 6.67, 15.04], [-2.22, 2.22, 15.04], [-6.67, 4.44, 16.52], [-2.22, 4.44, 16.52], [0.0, 0.0, 18.23], [0.0, 4.44, 18.23], [0.0, 6.67, 19.94], [0.0, 2.22, 19.94], [-2.22, 6.67, 21.42], [-2.22, 2.22, 21.42], [-6.67, 4.44, 22.91], [-2.22, 4.44, 22.91], [0.0, 0.0, 24.62], [0.0, 4.44, 24.62], [-8.83, 6.65, 26.32], [-8.91, 2.24, 26.33], [-2.14, 6.75, 27.81], [-2.31, 2.21, 27.73], [-6.36, 4.38, 29.38], [-2.46, 4.48, 29.34], [-8.83, 4.11, 30.64], [-4.45, 4.46, 6.92], [-4.45, 1.78, 7.07], [-4.45, 7.13, 7.07], [-6.67, 2.23, 8.62], [-6.67, 6.67, 8.62], [-2.2, 0.0, 10.14], [-6.69, 0.01, 10.14], [-4.44, 4.44, 11.84], [-4.44, 0.0, 11.84], [-4.44, 2.22, 13.55], [-4.44, 6.67, 13.55], [-6.67, 2.22, 15.04], [-6.67, 6.67, 15.04], [-2.22, 0.0, 16.52], [-6.67, 0.0, 16.52], [-4.44, 4.44, 18.23], [-4.44, 0.0, 18.23], [-4.44, 2.22, 19.94], [-4.44, 6.67, 19.94], [-6.67, 2.22, 21.42], [-6.67, 6.67, 21.42], [-2.22, 0.0, 22.91], [-6.67, 0.0, 22.91], [-4.44, 4.44, 24.62], [-4.44, 0.0, 24.62], [-4.54, 2.22, 26.3], [-4.41, 6.69, 26.35], [-6.71, 2.2, 27.85], [-6.64, 6.61, 27.86], [-2.01, 0.12, 29.36], [-6.94, 8.84, 29.35], [-4.5, 8.76, 30.68], [-8.17, 7.33, 49.15], [-0.2, 5.57, 47.87], [-6.43, 6.45, 46.22], [-8.2, 7.34, 44.99], [-7.31, 4.67, 44.97], [-0.2, 5.56, 43.7], [-6.42, 6.45, 42.14], [-8.2, 7.34, 40.36], [-7.32, 4.67, 40.36], [-0.2, 5.56, 38.58], [-6.42, 6.45, 37.02], [-8.19, 7.34, 35.76], [-7.32, 4.67, 35.73], [-0.22, 5.56, 34.5], [-6.29, 6.5, 32.89], [-4.67, 5.73, 31.16], [-1.06, 3.77, 49.15], [-1.98, 2.01, 47.87], [-8.2, 2.9, 46.22], [-1.09, 3.79, 44.99], [-0.2, 1.12, 44.97], [-1.98, 2.01, 43.7], [-8.2, 2.9, 42.14], [-1.09, 3.78, 40.36], [-0.21, 1.11, 40.36], [-1.98, 2.01, 38.58], [-8.2, 2.9, 37.02], [-1.09, 3.78, 35.77], [-0.2, 1.12, 35.72], [-1.99, 2.02, 34.47], [-8.35, 2.9, 32.76], [-0.15, 1.07, 31.15], [-4.62, 5.55, 49.15], [-5.54, 3.79, 47.87], [-2.87, 4.67, 46.22], [-4.64, 5.56, 44.99], [-3.76, 2.9, 44.97], [-5.53, 3.79, 43.7], [-2.87, 4.67, 42.14], [-4.65, 5.56, 40.36], [-3.76, 2.89, 40.36], [-5.53, 3.79, 38.58], [-2.87, 4.67, 37.02], [-4.66, 5.57, 35.78], [-3.77, 2.89, 35.75], [-5.53, 3.81, 34.48], [-2.91, 4.67, 33.05], [-3.96, 3.0, 31.27], [-6.4, 1.99, 49.15], [-7.31, 0.23, 47.87], [-4.65, 1.12, 46.22], [-6.42, 2.01, 44.99], [-5.53, 8.23, 44.97], [-7.31, 0.23, 43.7], [-4.65, 1.12, 42.14], [-6.43, 2.01, 40.36], [-5.54, 8.23, 40.36], [-7.31, 0.23, 38.58], [-4.65, 1.12, 37.02], [-6.43, 2.01, 35.71], [-5.53, 8.24, 35.75], [-7.3, 0.22, 34.48], [-4.6, 1.14, 32.82], [-8.09, 7.27, 31.36], [-2.84, 0.22, 49.15], [-3.76, 7.34, 47.87], [-1.09, 8.23, 46.22], [-2.87, 0.23, 44.99], [-1.98, 6.45, 44.97], [-3.76, 7.34, 43.7], [-1.09, 8.23, 42.14], [-2.87, 0.23, 40.36], [-1.98, 6.45, 40.36], [-3.76, 7.34, 38.58], [-1.09, 8.23, 37.02], [-2.87, 0.23, 35.76], [-1.97, 6.45, 35.79], [-3.75, 7.33, 34.5], [-1.06, 8.14, 32.95], [-1.94, 6.45, 31.33]], "largest_force_eV_per_A": 0.062}, "notes_on_the_results": {"warnings": ["InGaSb₂'s bare levels, and so the dipole, are those of its partly filled plane, and may be far from a real surface's. So may the line-up, where the crystals hardly bond.", "Spin–orbit coupling may close or invert InGaSb₂'s gap, so its edges may be out by a few tenths of an eV.", "AgLaOS's bare levels, and so the dipole, are those of its partly filled plane, and may be far from a real surface's. So may the line-up, where the crystals hardly bond.", "The joined cell has rearranged, moving an atom of Ag in AgLaOS by 2.9 Å, and another search could end elsewhere.", "Alone, the slab of InGaSb₂ has rearranged, moving an atom of In by 1.4 Å. Its bare levels are that slab's, and the work is measured against it.", "Alone, the slab of AgLaOS has rearranged, moving an atom of Ag by 2.9 Å, much as in the joined cell. Its bare levels are that slab's, and the work is measured against it.", "Another arrangement ties with the reported one, so its values could have come first.", "The comparison with measurements had no search of the whole zone, and took every spin–orbit shift from r²SCAN, so it doesn't test how the edges of InGaSb₂ are found here."], "why_null": "Values of other_endings, bare_ionisation_energy_eV, bare_electron_affinity_eV, work_of_separation_J_per_m2 and interface_dipole_eV that aren't known to be sound are left out."}, "run_times": ["structure search with the learned potential PET-MAD and D3 (144 atoms): 325 s on 16 vCPUs (AMD EPYC).", "r²SCAN+rVV10 potentials and edges of a bulk crystal in our DFT code, 2 runs (4 to 8 atoms): 4 to 13 s each on 16 vCPUs (AMD EPYC, Intel Xeon).", "HSE06 band edges of a bulk crystal in our DFT code, 2 runs (4 to 8 atoms): 6 to 17 s each on 16 vCPUs (AMD EPYC, Intel Xeon).", "r²SCAN+rVV10 relaxation of a slab in our DFT code, 5 runs (64 to 144 atoms): 77 to 813 s each on 16 vCPUs (AMD EPYC, Intel Xeon).", "r²SCAN+rVV10 single point of a slab in our DFT code, 2 runs (144 atoms): 194 to 289 s each on 60 vCPUs (Intel Xeon).", "r²SCAN+rVV10 single point of a slab in our DFT code, 3 runs (64 to 80 atoms): 71 to 163 s each on 16 vCPUs (AMD EPYC, Intel Xeon).", "structure search with the learned potential PET-MAD and D3 (144 atoms): 302 s on 16 vCPUs (Intel Xeon).", "r²SCAN+rVV10 single point of a slab in our DFT code, 3 runs (144 atoms): 303 to 1,406 s each on 32 vCPUs (AMD EPYC, Intel Xeon).", "r²SCAN+rVV10 single point of a slab in our DFT code, 4 runs (64 to 80 atoms): 96 to 154 s each on 16 vCPUs (AMD EPYC, Intel Xeon).", "potentials and band edges of a bulk crystal in our DFT code, in r²SCAN+rVV10, 2 runs (4 to 8 atoms): 4 to 8 s each on 16 vCPUs (AMD EPYC, Intel Xeon).", "r²SCAN+rVV10 relaxation of a slab in our DFT code, 4 runs (64 to 144 atoms): 93 to 2,102 s each on 16 vCPUs (AMD EPYC, Intel Xeon).", "energies of bare slabs, with their faces cut and relaxed, in the learned potential PET-MAD with D3, 2 runs (64 atoms): 30 to 31 s each on 4 vCPUs (Intel Xeon).", "HSE06 band edges of InGaSb₂, at listed points and over the zone, in our DFT code (4 atoms): 8 s on 16 vCPUs (AMD EPYC).", "HSE06 band edges of InGaSb₂ over the zone, without and with spin–orbit coupling, each started from r²SCAN, in our DFT code (4 atoms): 70 s on 16 vCPUs (Intel Xeon).", "HSE06 band edges of AgLaOS, at listed points and over the zone, in our DFT code (8 atoms): 15 s on 16 vCPUs (Intel Xeon)."]}